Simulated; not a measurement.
{"series": "Adsorption of the chlorosilanes on fluorinated α-Al₂O₃(1-102), with 8.2 terminal F and 8.2 bridging F per nm²", "what_changes": "the number of Cl", "about": "These values are gathered from the members' own records, and the series may have further members that aren't given here. A pair of members is compared in the methods that have both. The methods disagree on it if two put it in opposite orders, each by more than any stated margin, and it's otherwise too close to tell if one is within that margin. Signs are counted likewise. A percentage is null where the mean size is within the margin. Agreement between methods doesn't show that they're right.", "quantities": [{"quantity": "adsorption energy, in eV", "methods_and_checks": ["Plane-wave PAW DFT, with one adsorbate in a periodic slab's cell. A learned potential proposed the poses, r²SCAN+rVV10 relaxed the best, and the other functionals took its lowest structure, which they relaxed again on metals and left as it was elsewhere, so another form may be lower in them. Each value is for the lowest structure found in which the adsorbate stays whole, counted from the clean slab and the free adsorbate, and is negative for binding. A member that reacted in every start, or in effect in its lowest structure, is missing. Reactions weren't searched for and no barrier was calculated, so a member with no remark on a lower product may be only metastable too. Members can also differ in their cell, as each one's coverage shows, and unlike surfaces in their slab's thickness and in how fully they're ended."], "members": [{"member": "SiH4", "note": "0.8 per nm²; H bonded to the surface's Al at 1.76 Å, with 2 Al–O and 1 Al–F bonds of the slab opened; counted from a metastable form of the clean slab; its class is unchecked against measurements", "r²SCAN+rVV10": -0.6, "rev-vdW-DF2": -0.51, "RPBE-D3": -0.49, "HSE06-D3": -0.59, "ωB97M-V": -0.6}, {"member": "SiH2Cl2", "note": "0.8 per nm²; Cl bonded to the surface's Al at 2.33 Å, with 2 Al–O and 1 Al–F bonds of the slab opened; counted from a metastable form of the clean slab; its class is unchecked against measurements", "r²SCAN+rVV10": -0.84, "rev-vdW-DF2": -0.71, "RPBE-D3": -0.63, "HSE06-D3": -0.82, "ωB97M-V": -0.88}, {"member": "SiCl4", "note": "0.8 per nm²; Cl bonded to the surface's Al at 2.35 Å, reaching below the outermost atoms; counted from another form of the clean slab, 0.12 eV below its first in r²SCAN+rVV10; counted from a metastable form of the clean slab; the search also met a lower product of a reaction, at -1.90 eV in r²SCAN+rVV10; its class is unchecked against measurements", "r²SCAN+rVV10": -1.33, "rev-vdW-DF2": -1.13, "RPBE-D3": -1.0, "HSE06-D3": -1.42, "ωB97M-V": -1.34}], "agreement": {"margin": 0.05, "all methods": {"on_each_member's_sign": {"agree": 3, "disagree": 0}, "on_each_pair's_order": {"agree": 3, "disagree": 0}}, "rev-vdW-DF2 against r²SCAN+rVV10": {"on_each_member's_sign": {"agree": 3, "disagree": 0}, "on_each_pair's_order": {"agree": 3, "disagree": 0}, "mean_difference": 0.14, "mean_absolute_difference_as_percent_of_the_mean_size": 15.2, "mean_absolute_difference_in_changes_between_members_as_percent_of_their_mean_size": 15.1}, "RPBE-D3 against r²SCAN+rVV10": {"on_each_member's_sign": {"agree": 3, "disagree": 0}, "on_each_pair's_order": {"agree": 3, "disagree": 0}, "mean_difference": 0.217, "mean_absolute_difference_as_percent_of_the_mean_size": 23.5, "mean_absolute_difference_in_changes_between_members_as_percent_of_their_mean_size": 30.1}, "HSE06-D3 against r²SCAN+rVV10": {"on_each_member's_sign": {"agree": 3, "disagree": 0}, "on_each_pair's_order": {"agree": 3, "disagree": 0}, "mean_difference": -0.02, "mean_absolute_difference_as_percent_of_the_mean_size": 4.3, "mean_absolute_difference_in_changes_between_members_as_percent_of_their_mean_size": 15.1}, "ωB97M-V against r²SCAN+rVV10": {"on_each_member's_sign": {"agree": 3, "disagree": 0}, "on_each_pair's_order": {"agree": 3, "disagree": 0}, "mean_difference": -0.0167, "mean_absolute_difference_as_percent_of_the_mean_size": 1.8, "mean_absolute_difference_in_changes_between_members_as_percent_of_their_mean_size": 5.5}}}]}